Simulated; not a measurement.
{"formula": "CaMgP2O7", "space_group": "P-1", "property": "lattice thermal conductivity", "of": {"temperature_K": 300}, "method": {"name": "the phonons' Boltzmann equation with three-phonon, four-phonon and isotope scattering, and wave-like tunnelling between branches, on forces from r²SCAN", "program": "The DFT code, phono3py 4.13 and FourPhonon 1.3, with our own scripts for the force constants", "known_error": "In our test of r²SCAN near 300 K on 44 crystals that are bonded in three dimensions, it lay typically 13% above single crystals' measured values and 50% above polycrystals', and one in ten was off by a factor of 2."}, "notes": ["The crystal is taken as perfectly ordered, and any mixing of its elements on one kind of site, as in a solid solution, would usually lower the conductivity, and greatly if their masses differ widely.", "The conductivity is a mean over directions, for the perfect lattice as it is at 0 K, whether or not that survives to this temperature.", "The force constants were fitted to the forces in 142 randomly displaced supercells, with Born charges found by perturbation theory with r²SCAN.", "The strongest bonds set the cubic forces' share, which says little of a loosely held atom.", "The carriers' medians are weighted by the heat that each mode carries, and that of the free path needn't be the product of the other two. These medians follow whichever modes still carry the heat, so more scattering can raise them.", "Branches are counted from the lowest at each wavevector.", "The phonons' mesh has 343 wavevectors, and a listed mode's share of the heat is that of all its equivalent wavevectors together. The modes nearest Γ also stand for the longer waves that the mesh misses, so their shares, and those of the lowest frequencies, depend on the mesh.", "Tunnelling between branches is in the conductivity, and is left out of the shares of the heat and of the medians.", "An element's sites are numbered in the order in which the structure lists them.", "Wavevectors q are in the reciprocal axes of the conventional cell.", "The remaining notes are on the crystal's structure and ground state.", "The gap in r²SCAN is typically 20 to 30% too narrow, by our tests."], "structure": {"cell": {"a": 6.437, "b": 6.531, "c": 6.622, "alpha": 66.14, "beta": 87.03, "gamma": 82.52}, "sites": [["Ca", "2i", 0.14, 0.2313, 0.3203], ["Mg", "2i", 0.3512, 0.4017, 0.7251], ["P", "2i", 0.142, 0.7307, 0.2493], ["P", "2i", 0.3709, 0.8615, 0.8276], ["O", "2i", 0.029, 0.3949, 0.7828], ["O", "2i", 0.066, 0.8838, 0.3631], ["O", "2i", 0.2195, 0.8947, 0.0169], ["O", "2i", 0.2716, 0.7066, 0.7534], ["O", "2i", 0.3283, 0.5542, 0.3646], ["O", "2i", 0.3743, 0.1023, 0.6575], ["O", "2i", 0.4158, 0.244, 0.063]], "relaxed_in": "r²SCAN", "starting_structure": "a guess, made by putting other elements into another crystal's structure, and relaxing or resizing it with learned potentials"}, "values": {"conductivity_W_per_m_K": 2.2, "conductivity_by_axis_W_per_m_K": {"a": 2.2, "b": 2.4, "c": 1.9}, "principal_conductivities_W_per_m_K": [1.8, 2.3, 2.5], "isotopically_pure_conductivity_W_per_m_K": 2.2, "conductivity_in_100_nm_grains_W_per_m_K": 1.9, "conductivity_by_axis_within_one_100_nm_grain_W_per_m_K": {"a": 1.9, "b": 2.2, "c": 1.8}, "frequency_below_which_heat_is_carried_in_100_nm_grains_cm-1": {"50%": 107, "90%": 319}, "percent_of_heat_by_the_lowest_three_branches_in_100_nm_grains": 49, "lattice_thermal_diffusivity_mm2_per_s": 0.92, "isochoric_heat_capacity_MJ_per_m3_K": 2.36, "heat_carriers": {"median_free_path_nm": 4.9, "median_speed_km_per_s": 3.0, "median_lifetime_ps": 1.7, "percent_of_heat_capacity_that_carries_half_the_heat": 1.4}, "frequency_below_which_heat_is_carried_cm-1": {"50%": 82, "90%": 298}, "percent_of_heat_by_frequency_cm-1": {"0 to 50": 29, "50 to 100": 25, "100 to 150": 16, "150 to 200": 10, "200 to 250": 6, "250 to 300": 3, "300 to 350": 3, "350 to 400": 2, "400 to 450": 1, "over 450": 5}, "percent_of_heat_by_branch": {"1": 22, "2": 24, "3": 10, "4": 4, "5": 4, "6": 4, "7 to 66": 33}, "modes_that_carry_the_most_heat": [{"branch": 1, "at": "q = (1/7, 0, 0)", "equivalent_wavevectors": 2, "frequency_cm-1": 28, "speed_km_per_s": 3.9, "lifetime_ps": 26, "percent_of_heat": 4.2}, {"branch": 1, "at": "q = (0, 1/7, 0)", "equivalent_wavevectors": 2, "frequency_cm-1": 28, "speed_km_per_s": 3.5, "lifetime_ps": 23, "percent_of_heat": 3.0}, {"branch": 2, "at": "q = (0, 1/7, 0)", "equivalent_wavevectors": 2, "frequency_cm-1": 36, "speed_km_per_s": 4.4, "lifetime_ps": 13, "percent_of_heat": 2.8}, {"branch": 2, "at": "q = (1/7, 0, 0)", "equivalent_wavevectors": 2, "frequency_cm-1": 35, "speed_km_per_s": 4.6, "lifetime_ps": 11, "percent_of_heat": 2.5}, {"branch": 2, "at": "q = (0, 1/7, 1/7)", "equivalent_wavevectors": 2, "frequency_cm-1": 42, "speed_km_per_s": 5.1, "lifetime_ps": 7.4, "percent_of_heat": 2.1}, {"branch": 2, "at": "q = (0, 0, 1/7)", "equivalent_wavevectors": 2, "frequency_cm-1": 37, "speed_km_per_s": 4.9, "lifetime_ps": 7.6, "percent_of_heat": 1.9}, {"branch": 2, "at": "q = (1/7, 0, −1/7)", "equivalent_wavevectors": 2, "frequency_cm-1": 37, "speed_km_per_s": 3.6, "lifetime_ps": 14, "percent_of_heat": 1.8}, {"branch": 1, "at": "q = (0, 0, 1/7)", "equivalent_wavevectors": 2, "frequency_cm-1": 26, "speed_km_per_s": 3.6, "lifetime_ps": 10, "percent_of_heat": 1.4}], "heat_capacity_weighted_anharmonic_linewidth_percent_of_frequency": 3.2, "cubic_forces_at_classical_thermal_displacements_percent_of_harmonic": 12, "four_phonon_percent_of_heat_carrying_phonons_scattering": 15, "tunnelling_percent_of_conductivity": 25}, "ground_state": {"method": "r²SCAN", "program": "dft", "energy_above_hull_meV_per_atom": 0, "magnetic_order": "none"}, "notes_on_the_results": {"notes": ["The direction of the lowest principal value lies 24° from the normal to a and b.", "The conductivity would be 20% higher without four-phonon scattering, and unchanged in the relaxation-time approximation.", "Our own correction for the longest sound waves, which phono3py's mesh samples poorly, gives 10% of the conductivity.", "The grains' walls are taken to scatter every phonon. The conductivity in grains includes 0.55 W/(m K) of tunnelling, which was calculated again with the walls' scattering added to the modes' widths. The values by axis within one grain include tunnelling.", "Tunnelling isn't calculated again for the mean values without four-phonon scattering and with one isotope of each element, but is held at 0.55 W/(m K).", "By the fitted force constants, the lowest optical mode at Γ is 87 cm⁻¹, with 76% of its kinetic energy on Ca and 22% on O (11% on O1); and the lowest mode of the waves that double the cell, at q = (0, 1/2, 1/2), is 49 cm⁻¹, with 41% of its kinetic energy on O (16% on O1), 37% on Ca and 15% on P (11% on P1). A mode can be low because its atoms are heavy, so these shares needn't show which atom is held most loosely.", "A separate calculation of its harmonic spectrum, by frozen waves, found no imaginary mode at its own wavevectors."]}, "run_times": {"this_property": ["Drawing of randomly displaced supercells: 4 s on 4 vCPUs (Intel Xeon).", "r²SCAN single point, 112 runs: from 5 s (110 atoms, 2 k-points) to 21 s (110 atoms, 2×2×2 k-mesh) on 16 vCPUs (AMD EPYC), summing to 20 min.", "r²SCAN single point, 34 runs: from 14 s to 21 s (both of those: 66 atoms, 4 k-points) on 4 vCPUs (AMD EPYC), summing to 9.7 min.", "r²SCAN DFPT permittivity and Born charges with their ground state (22 atoms, 48 k-points, further k-points of its own for the field's response): 15 s on 16 vCPUs (AMD EPYC).", "phono3py and FourPhonon, phonon Boltzmann transport with three-phonon scattering and randomly sampled four-phonon processes, after a fit of force constants to given forces (22 atoms, 343 three-phonon q-points): 21 min on 16 vCPUs (AMD EPYC).", "Together these used 12 vCPU-hours."]}}